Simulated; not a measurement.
{"formula": "BeAl2Se4", "space_group": "I-4", "property": "band gap", "method": {"name": "HSE06, without phonons or spin–orbit coupling, but for the values that name the coupling", "program": "dft", "known_error": "In our tests on 150 semiconductors to which it gave 1 to 4 eV, HSE06 missed the measured gap by 0.3 eV on average, and was up to about 1 eV too narrow in ionic ones."}, "notes": ["The change that spin–orbit coupling makes to the gap is from HSE06 made self-consistent with it.", "In our tests on 16 gaps under 4 eV, HSE06 with the coupling was 0.2 eV narrower than measured on average, and it can be 1 eV narrower in an ionic crystal."], "structure": {"cell": {"a": 5.381, "c": 10.84}, "sites": [["Be", "2a", 0, 0, 0], ["Al", "2b", 0, 0, 0.5], ["Al", "2c", 0, 0.5, 0.25], ["Se", "8g", 0.2293, 0.2483, 0.8749]], "relaxed_in": "r²SCAN", "starting_structure": "a guess, made by putting other elements into another crystal's structure, and relaxing or resizing it with learned potentials"}, "values": {"band_gap_eV": 3.33, "gap_type": "direct", "valence_top_at": "Γ", "conduction_bottom_at": "Γ", "least_direct_gap_eV": 3.33, "band_gap_with_spin_orbit_eV": 3.2, "least_direct_gap_with_spin_orbit_eV": 3.2}, "ground_state": {"method": "r²SCAN", "program": "dft", "energy_above_hull_meV_per_atom": 0, "band_gap_eV": 2.94, "magnetic_order": "none"}, "run_times": {"this_property": ["HSE06 single point with band energies (7 atoms, 75 k-points, bands at 5 k-points): 13 s on 16 vCPUs (Intel Xeon).", "r²SCAN+SOC single point with band energies (7 atoms, 36 k-points, with a search for the band edges over many further k-points): 6 s on 16 vCPUs (AMD EPYC).", "HSE06+SOC single point (7 atoms, 75 k-points): 1.9 min on 16 vCPUs (Intel Xeon).", "Together these used 35 vCPU-minutes."]}}